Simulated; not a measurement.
{"property": "how strain changes a point defect's energies", "host": "rutile GeO2", "formula": "GeO2", "defect": "Ir on a site of Ge", "symbol": "Ir_Ge", "method": "Plane-wave PAW DFT, in a supercell of 144 sites with one k-point away from Γ, Gaussian smearing of 0.01 eV and no symmetry, at 0 K and without vibrations, dispersion or spin–orbit coupling. Each charge starts from its own lowest site, structure and spin, which a search of many sites, rebonded shapes and random moves had found in r²SCAN and HSE06, without strain. HSE06 relaxed the atoms to 0.005 eV/Å without strain, and to 0.01 at each strain of the series. DD-r²SCAN and r²SCAN each moved the atoms again, without strain. Each method has its own lattice and elastic constants, and its cutoff's middle is 510 eV in HSE06, 570 eV in DD-r²SCAN and 570 eV in r²SCAN. DD-r²SCAN is a dielectric-dependent global hybrid on r²SCAN, whose 24.9% of exact exchange is the inverse of r²SCAN's optical permittivity. G₀W₀ gives only the slope of the host's gap, on r²SCAN's orbitals and lattice and among 4×4×4 k-points, and warned that its gap or screening isn't converged. Each relaxed cell was searched for lower electronic states, with an open shell's net spin held. A strained one starts from the unstrained structure and magnetic order, so another form may come lower under strain. Dipoles come from the stress less the perfect supercell's, averaged over the defect's own symmetry. Charged formation energies have Kumagai and Oba's correction, with r²SCAN's static permittivity and its slope in the strain. Their dipoles take the band edge's own slope, in place of the program's estimated offset.", "known_error": "Against measurements, and as a share of their mean size, HSE06 missed the volumes of 12 dopants in Si, Ge, GaAs and diamond by 20% on average, the pressure shifts of 16 levels in Si, Ge, GaAs and InP by 19%, and the traceless dipoles of 6 defects in Si and diamond by 26%, with every clear sign right. Most of those levels' shifts are largely the band's own. No other host was checked, and so no oxide or nitride.", "definitions": "Strain and stress are positive in tension. The conventional cell's a lies along x and its b in the plane of x and y, and tensors are listed as xx, yy, zz, yz, xz and xy. The elastic dipole is minus the formation energy's slope in the strain, with the atoms' chemical potentials fixed. The relaxation volume is that energy's slope in the pressure, where 1 Å³ is 6.24 meV/GPa. It's the crystal's change of volume at a fixed number of sites. An atom's listed neighbours are only its nearest, and may leave out bonds that are over about a tenth longer. A charged defect's values depend on where its electrons go, and have the Fermi level tied to the valence band's top unless they name the conduction band. Where a strain splits either edge, dipoles and slopes take its mean, while the series takes the highest valence state and the lowest conduction one. Under biaxial strain the crystal is a film on the named plane with a free face, and under uniaxial stress a bar along the named direction with free sides, both by linear elasticity. The values hold only for the printed form and its copies under the host's symmetry. Any form on an unlike site or along an unlike bond wasn't strained, though it can lie close in energy and have slopes of the other sign.", "notes": ["All the methods share a supercell and k-point that needn't have the host's symmetry. Where an unpaired electron has nearly equal orbitals to choose from, that can pick one or turn the dipole."], "host_crystal": {"space_group": "P4_2/mnm", "a_b_c_Å": {"HSE06": [4.408, 4.408, 2.861], "DD-r²SCAN": [4.369, 4.369, 2.844], "r²SCAN": [4.412, 4.412, 2.87]}, "volume_per_atom_Å3": {"HSE06": 9.27, "DD-r²SCAN": 9.05, "r²SCAN": 9.31}, "bulk_modulus_GPa": {"HSE06": 244, "DD-r²SCAN": 274, "r²SCAN": 241}, "elastic_constants_in_HSE06_GPa": {"C11": 330, "C12": 179, "C13": 183, "C33": 603, "C44": 158, "C66": 261}, "band_gap_eV": {"HSE06": 3.85, "DD-r²SCAN": 5.43, "r²SCAN": 2.5}, "gap_under_pressure_meV_per_GPa": {"HSE06": 52.8, "DD-r²SCAN": 52.1, "r²SCAN": 51.4, "G₀W₀": 64.3}, "dipole_to_add_per_unit_charge_for_the_conduction_band_in_HSE06_eV": [11.6, 11.6, 20.1, 0.0, 0.0, 0.0]}, "states": [{"charge": 1, "net_spin_μB": 2, "structure_in_HSE06": {"point_group_within_0.04_Å": "mmm", "in_words": "One Ir has 6 O at 1.92 to 1.93 Å, and lies on a site of Ge, which in the perfect crystal has 6 neighbours at a mean 1.89 Å. The largest moments, in μB, are 1.14 on Ir, 0.12 on O, 0.12 on O and 0.12 on O.", "nearest_atoms_Å": ["Ir 0.00 0.00 0.00", "O -1.35 -1.35 0.00", "O 1.35 1.35 0.00", "O 0.86 -0.86 1.50", "O -0.86 0.86 -1.50", "O -0.86 0.86 1.50", "O 0.86 -0.86 -1.50"]}, "Bader_charges_and_volumes_in_HSE06": "Ir +2.23 e and 10.6 Å³; the perfect host's Ge +2.64 e and 5.9 Å³; the perfect host's O -1.32 e and 11.0 Å³", "elastic_dipole_eV": {"HSE06": [5.4, 5.4, 12.6, 0.0, 0.0, -0.6], "DD-r²SCAN": [6.1, 6.1, 13.9, 0.0, 0.0, -0.4], "r²SCAN": [5.8, 5.8, 13.1, 0.0, 0.0, -0.4]}, "relaxation_volume_Å3": {"HSE06": 4.2, "DD-r²SCAN": 4.3, "r²SCAN": 4.6}, "relaxation_volume_with_the_Fermi_level_at_the_conduction_band_Å3": {"HSE06": 12.7, "DD-r²SCAN": 12.7, "r²SCAN": 12.9}, "slopes_of_the_formation_energy": {"meV_per_%_of_biaxial_strain": {"(0 0 1)": {"HSE06": -32, "DD-r²SCAN": -37, "r²SCAN": -36}}, "meV_per_%_of_strain_under_uniaxial_stress": {"[1 0 0]": {"HSE06": -9, "DD-r²SCAN": -10, "r²SCAN": -9}}}}, {"charge": 0, "net_spin_μB": 1, "structure_in_HSE06": {"point_group_within_0.04_Å": "mmm", "in_words": "One Ir has 6 O at 1.94 to 1.97 Å, and lies on a site of Ge, which in the perfect crystal has 6 neighbours at a mean 1.88 Å. The largest moments, in μB, are 0.68 on Ir.", "nearest_atoms_Å": ["Ir 0.00 0.00 0.00", "O -1.37 1.37 0.00", "O 1.37 -1.37 0.00", "O -0.87 -0.87 1.53", "O -0.87 -0.87 -1.53", "O 0.87 0.87 -1.53", "O 0.87 0.87 1.53"]}, "Bader_charges_and_volumes_in_HSE06": "Ir +1.96 e and 11.3 Å³", "elastic_dipole_eV": {"HSE06": [5.4, 5.4, 13.8, 0.0, 0.0, -0.6], "DD-r²SCAN": [6.6, 6.6, 15.1, 0.0, 0.0, -0.8], "r²SCAN": [5.9, 5.9, 14.3, 0.0, 0.0, -0.7]}, "relaxation_volume_Å3": {"HSE06": 4.4, "DD-r²SCAN": 4.7, "r²SCAN": 4.8}, "slopes_of_the_formation_energy": {"meV_per_%_of_biaxial_strain": {"(0 0 1)": {"HSE06": -25, "DD-r²SCAN": -40, "r²SCAN": -31}}, "meV_per_%_of_strain_under_uniaxial_stress": {"[1 0 0]": {"HSE06": -7, "DD-r²SCAN": -10, "r²SCAN": -8}}}}, {"charge": -1, "net_spin_μB": 0, "structure_in_HSE06": {"point_group_within_0.1_Å": "mmm", "in_words": "One Ir has 6 O at 2.00 Å, and lies on a site of Ge, which in the perfect crystal has 6 neighbours at a mean 1.88 Å.", "nearest_atoms_Å": ["Ir 0.00 0.00 0.00", "O -0.89 -0.89 1.56", "O -0.89 -0.89 -1.56", "O 0.89 0.89 -1.55", "O -1.41 1.41 0.00", "O 1.41 -1.41 0.00", "O 0.89 0.89 1.56"]}, "Bader_charges_and_volumes_in_HSE06": "Ir +1.59 e and 12.3 Å³", "elastic_dipole_eV": {"HSE06": [8.9, 8.9, 16.3, 0.0, 0.0, -2.5], "DD-r²SCAN": [10.5, 10.5, 17.6, 0.0, 0.0, -2.9], "r²SCAN": [9.3, 9.3, 16.7, 0.0, 0.0, -2.6]}, "relaxation_volume_Å3": {"HSE06": 6.6, "DD-r²SCAN": 6.8, "r²SCAN": 7.0}, "relaxation_volume_with_the_Fermi_level_at_the_conduction_band_Å3": {"HSE06": -1.9, "DD-r²SCAN": -1.5, "r²SCAN": -1.3}, "slopes_of_the_formation_energy": {"meV_per_%_of_biaxial_strain": {"(0 0 1)": {"HSE06": -80, "DD-r²SCAN": -103, "r²SCAN": -84}}, "meV_per_%_of_strain_under_uniaxial_stress": {"[1 0 0]": {"HSE06": -22, "DD-r²SCAN": -27, "r²SCAN": -22}}}}], "levels": [{"transition": "(+1/0)", "above_the_valence_band_eV": {"HSE06": 1.45, "DD-r²SCAN": 1.96, "r²SCAN": 0.85}, "growth_of_its_distance_from_the_valence_band_meV_per_GPa": {"HSE06": 1, "DD-r²SCAN": 2, "r²SCAN": 1}, "growth_of_its_distance_from_the_conduction_band_meV_per_GPa": {"HSE06": 52, "DD-r²SCAN": 50, "r²SCAN": 50}}, {"transition": "(0/-1)", "above_the_valence_band_eV": {"HSE06": 2.81, "DD-r²SCAN": 3.43, "r²SCAN": 2.12}, "growth_of_its_distance_from_the_valence_band_meV_per_GPa": {"HSE06": 14, "DD-r²SCAN": 13, "r²SCAN": 13}, "growth_of_its_distance_from_the_conduction_band_meV_per_GPa": {"HSE06": 39, "DD-r²SCAN": 39, "r²SCAN": 38}}], "agreement_of_the_methods": "Each of the defect's volumes and slopes has 3 methods. Of the 14 that aren't close to zero, they agree on every sign, and their range is a median 10% of the largest size. They agree on the order of the charges' volumes.", "series_in_HSE06": {"hydrostatic_pressure": {"volume_change_%": [-1.5, 0.0, 1.5], "pressure_GPa": [3.84, 0.0, -3.49], "band_gap_eV": [4.052, 3.854, 3.665], "charge_+1": {"change_in_formation_energy_meV": [99, 0, -94], "the_same_at_the_conduction_band_meV": [298, 0, -283], "mean_distance_from_Ir_to_its_6_nearest_O_Å": [1.916, 1.923, 1.929]}, "charge_0": {"change_in_formation_energy_meV": [104, 0, -96], "mean_distance_from_Ir_to_its_6_nearest_O_Å": [1.95, 1.957, 1.964]}, "charge_-1": {"change_in_formation_energy_meV": [156, 0, -145], "mean_distance_from_Ir_to_its_6_nearest_O_Å": [1.988, 1.997, 2.005]}, "(+1/0)_above_the_valence_band_eV": [1.457, 1.452, 1.451], "(0/-1)_above_the_valence_band_eV": [2.858, 2.807, 2.757]}, "biaxial_strain_on_(0 0 1)": {"strain_%": [-2.0, -1.0, 0.0, 1.0, 2.0], "stress_GPa": [-8.97, -4.23, 0.0, 3.73, 6.98], "volume_change_per_unit_strain": 1.39, "band_gap_eV": [4.126, 3.977, 3.854, 3.756, 3.685], "rise_of_the_valence_top_beyond_its_mean_slope_meV": [-15, -4, 0, -4, -15], "charge_+1": {"change_in_formation_energy_meV": [73, 34, 0, -29, -53], "the_same_at_the_conduction_band_meV": [345, 157, 0, -127, -221], "mean_distance_from_Ir_to_its_6_nearest_O_Å": [1.912, 1.917, 1.923, 1.927, 1.932]}, "charge_0": {"change_in_formation_energy_meV": [84, 34, 0, -16, -14], "mean_distance_from_Ir_to_its_6_nearest_O_Å": [1.946, 1.952, 1.957, 1.963, 1.968]}, "charge_-1": {"change_in_formation_energy_meV": [212, 93, 0, -66, -107], "mean_distance_from_Ir_to_its_6_nearest_O_Å": [1.982, 1.99, 1.997, 2.003, 2.01]}, "(+1/0)_above_the_valence_band_eV": [1.464, 1.452, 1.452, 1.466, 1.492], "(0/-1)_above_the_valence_band_eV": [2.934, 2.866, 2.807, 2.756, 2.713]}, "uniaxial_stress_along_[1 0 0]": {"strain_%": [-1.0, 0.0, 1.0], "stress_GPa": [-2.19, 0.0, 2.19], "volume_change_per_unit_strain": 0.38, "band_gap_eV": [3.891, 3.854, 3.829], "rise_of_the_valence_top_beyond_its_mean_slope_meV": [-7, 0, -6], "charge_+1": {"change_in_formation_energy_meV": [1, 0, -16], "the_same_at_the_conduction_band_meV": [38, 0, -40], "mean_distance_from_Ir_to_its_6_nearest_O_Å": [1.921, 1.923, 1.924]}, "charge_0": {"change_in_formation_energy_meV": [6, 0, -8], "mean_distance_from_Ir_to_its_6_nearest_O_Å": [1.956, 1.957, 1.959]}, "charge_-1": {"change_in_formation_energy_meV": [26, 0, -18], "mean_distance_from_Ir_to_its_6_nearest_O_Å": [1.995, 1.997, 1.999]}, "(+1/0)_above_the_valence_band_eV": [1.457, 1.452, 1.461], "(0/-1)_above_the_valence_band_eV": [2.827, 2.807, 2.796]}}, "run_times": ["HSE06 relaxation and search for lower states of the perfect supercell, in the DFT code (144 atoms): 21 s on one H200.", "HSE06 relaxation and search for lower states, in the DFT code, 3 runs (144 atoms): 27 to 39 s each on one H100.", "HSE06 relaxations and searches for lower states under strain of the perfect supercell, in the DFT code, 2 runs (144 atoms): 35 to 42 s each on one H200.", "HSE06 relaxations and searches for lower states under strain of the perfect supercell, in the DFT code (144 atoms): 75 s on one H100.", "HSE06 relaxations and searches for lower states under strain, in the DFT code, 3 runs (144 atoms): 158 to 272 s each on one H100.", "DD-r²SCAN relaxation and search for lower states of the perfect supercell, in the DFT code (144 atoms): 28 s on one H200.", "DD-r²SCAN relaxation and search for lower states, in the DFT code, 3 runs (144 atoms): 40 to 52 s each on one H100.", "r²SCAN relaxation and search for lower states of the perfect supercell, in the DFT code (144 atoms): 155 s on 8 vCPUs (Intel Xeon).", "r²SCAN relaxation and search for lower states, in the DFT code, 3 runs (144 atoms): 209 to 969 s each on 8 vCPUs (AMD EPYC 9755, Intel Xeon)."]}